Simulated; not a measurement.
{"material": "Fm-3m ZrC(100) on Fm-3m LaP(100)", "family": "metals on semiconductors and insulators", "design": {"substrate": "LaP", "film": "ZrC", "fit": 1}, "method": "One abrupt interface between two stoichiometric slabs in vacuum, at 0 K, with the film strained to the substrate. Indices are on the axes of each space group's standard setting. Each crystal was relaxed beforehand in r²SCAN+rVV10 in VASP. The learned potential PET-MAD ranked its faces and endings, and with D3 chose the arrangement, and but for magnetic metals and some other magnets set the film's thinning and inner displacements and each slab's far face, which DFT holds as they are. r²SCAN+rVV10 in our DFT code (PAW, 480 eV, dipole correction) relaxed up to 6 Å on each side of the interface, and the same atoms of each slab alone, for up to three pairs of endings. The values are those of the pair with the highest work of separation less the cost of its two cuts, which is the potential's less what the bare slabs gain in DFT. Band edges are those of the unstrained bulk crystals in HSE06, plus any spin–orbit shift from r²SCAN in VASP, lined up by the atoms' potentials in each slab's middle, and followed to the interface along any field there.", "check_against_measurements": {"summary": "The barriers were compared with published measurements on 249 pairs, whatever face was measured and with a pair's two barriers related by its measured gap, and were 0.45 eV off for electrons and 0.53 for holes (root mean square), with the largest misses on wide gaps. Their differences between two substrates under one metal beat predicting none, though for electrons only narrowly without the gaps of over 5 eV, but those between two metals on one substrate didn't: they were 0.44 eV off against 0.38, though 70% of those measured at 0.2 eV or more had the right sign. The works were compared with those of 62 pairs, mostly from liquid drops on ceramics or glass and then raised by 28% (the median by which the solid metals' calculated surface energies exceed their liquids' measured surface tensions), and were 0.76 J/m² too high on average, most of all on nitrides, SiC and diamond, and their differences were worse than predicting none (1.04 against 0.54 J/m²). The dipole is unchecked. Where two metals' barriers were calculated to differ by 0.65 eV or more, the measured difference was typically a third of that, so a ranking of metals is the calculation's, and may not hold in real contacts. The 25 electron barriers that were calculated at 0.6 eV or less, with 1.5 eV or more for holes, were 0.5 eV too low on average. About a fifth of the library was added after this comparison: most of its magnets, ordered alloys and semimetals, every crystal of over 24 atoms, and those with Pr, Nd or a noble gas. Eleven electron barriers with those metals, seven of them Cr's, were then 0.77 eV off, or 0.43 without Cr on BN, which was 2.2 eV too low. Three more were stopped unfinished.", "properties": {"electron barrier": {"bar": "missed, with an error in a change of substrate of 0.63 eV, against a bar of 0.40 and 1.31 for predicting no change", "least_change_taken_as_resolved": "0.65 eV"}, "hole barrier": {"bar": "missed, with an error in a change of substrate of 0.80 eV, against a bar of 0.40 and 1.71 for predicting no change", "least_change_taken_as_resolved": "0.8 eV"}}, "failed": {"a barrier's change between two metals on one substrate": "an error of 0.44 eV, against a bar of 0.40 and 0.38 for predicting no change", "work of separation": "an error in a change of 1.04 J/m², against a bar of 0.45 and 0.54 for predicting no change"}}, "warnings": ["Nothing tests how far the two crystals would react in time, or whether this interface could be grown. Other faces, endings or oxygen contents can give very different values."], "caution": "Some of these results are doubtful; see the notes after them.", "substrate": {"formula": "LaP", "space_group": "Fm-3m", "lattice_lengths_A": [6.05, 6.05, 6.05], "face": "(100)", "cells_in_the_ending": 1, "outer_planes_before_relaxing": "LaP, LaP at 3.0 Å", "on_the_relaxed_bare_face": "each element's outermost atom lies at a depth of 0.0 Å for P and 0.0 Å for La", "hse06_gap_eV": 0.07, "r2scan_rvv10_gap_without_spin_orbit_coupling_eV": 0.05, "spin_orbit_coupling_included": true, "bare_ionisation_energy_eV": 3.97, "bare_electron_affinity_eV": 3.9}, "film": {"formula": "ZrC", "space_group": "Fm-3m", "lattice_lengths_A": [4.705, 4.705, 4.705], "face": "(100)", "cells_in_the_ending": 1, "outer_planes_before_relaxing": "ZrC, ZrC at 2.4 Å", "on_the_relaxed_bare_face": "each element's outermost atom lies at a depth of 0.0 Å for C and 0.0 Å for Zr", "note": "The lattice lengths are the unstrained crystal's, and the bare levels the strained film's.", "bare_work_function_eV": 4.17}, "fit": "8 cells of ZrC(100) on 5 of LaP(100), with [010] along [01-3], in 91.5 Å² and 160 atoms; the film is strained by +1.6% and +1.6% in the plane and −0.5% along its normal", "values": {"electron_barrier_eV": -0.22, "hole_barrier_eV": 0.3, "work_of_separation_J_per_m2": 0.97, "shortest_distance_across_A": 2.79, "interface_dipole_eV": 0.49}, "standard_errors": {"electron_barrier_eV": 0.22, "hole_barrier_eV": 0.22, "interface_dipole_eV": 0.22}, "definitions": {"electron_barrier_eV": "The substrate's conduction edge less the Fermi level.", "hole_barrier_eV": "The Fermi level less the substrate's valence edge.", "work_of_separation_J_per_m2": "The energy to part the interface into two relaxed slabs, with the film still strained.", "shortest_distance_across_A": "The shortest distance between an atom of the substrate and one of the film.", "interface_dipole_eV": "How far joining raises the film's levels against the substrate's, from where a common vacuum level puts them.", "standard_errors": "Rough allowances for tied endings, a field in a slab, charge in r²SCAN's bands or a semimetal's gap on the k-mesh. They aren't statistical, and leave out the method's own error."}, "search": ["the learned potential PET-MAD, with D3's dispersion, relaxed 32 placings, and has a work of separation of 1.14 J/m² for this one", "LaP ends, before relaxing and in one cell of its face, in LaP, LaP at 3.0 Å", "ZrC ends, before relaxing and in one cell of its face, in ZrC, ZrC at 2.4 Å"], "other_endings": [], "bonding": "shortest distance across 2.79 Å (C–La, the film's atom first); contacts within 1.17 times their covalent radii and 0.7 Å of both atoms' shortest: C–La 5.5 per nm² at 2.79–3.28 Å, Zr–P 6.6 per nm² at 2.88–3.21 Å, Zr–La 7.7 per nm² at 3.15–3.86 Å", "structure": {"cell_A": [[4.278, 8.556, 0.0], [-8.556, 4.278, 0.0], [0.0, 0.0, 48.0]], "symbols": "La P La P La P La P La P La P La P La P La P La P La P La P La P La P La P La P La P La P La P La P La P La P La P La P La P La P La P La P La P La P La P La P La P La P La P La P La P La P La P La P Zr C Zr C Zr C Zr C Zr C Zr C Zr C Zr C Zr C Zr C Zr C Zr C Zr C Zr C Zr C Zr C Zr C Zr C Zr C Zr C Zr C Zr C Zr C Zr C Zr C Zr C Zr C Zr C Zr C Zr C Zr C Zr C Zr C Zr C Zr C Zr C Zr C Zr C Zr C Zr C", "substrate_atoms": 80, "positions_from_the_learned_potential_A": [[-2.14, 6.43, 7.48], [-4.28, 4.29, 7.43], [-4.28, 4.29, 10.43], [-2.14, 6.42, 10.39], [-2.14, 6.42, 13.41], [-4.28, 4.28, 13.41], [-4.28, 4.28, 16.43], [-2.14, 6.42, 16.43], [-2.14, 6.42, 19.46], [-4.28, 4.28, 19.46], [-4.28, 4.28, 22.48], [-2.14, 6.42, 22.48], [-2.14, 6.41, 25.47], [-4.26, 4.28, 25.5], [-4.22, 4.39, 28.44], [-2.13, 6.4, 28.51], [-2.14, 10.71, 7.48], [-4.28, 8.56, 7.43], [-4.28, 8.56, 10.43], [-2.14, 10.7, 10.39], [-2.14, 10.69, 13.41], [-4.28, 8.56, 13.41], [-4.28, 8.56, 16.43], [-2.14, 10.69, 16.43], [-2.14, 10.69, 19.46], [-4.28, 8.56, 19.46], [-4.28, 8.56, 22.48], [-2.14, 10.69, 22.48], [-2.15, 10.7, 25.49], [-4.27, 8.56, 25.44], [-4.36, 8.67, 28.43], [-2.23, 10.77, 28.47], [-6.41, 6.43, 7.48], [-0.0, 0.01, 7.43], [0.0, 0.01, 10.43], [-6.42, 6.42, 10.39], [-6.42, 6.42, 13.41], [0.0, 0.0, 13.41], [0.0, 0.0, 16.43], [-6.42, 6.42, 16.43], [-6.42, 6.42, 19.46], [0.0, 0.0, 19.46], [0.0, 0.0, 22.48], [-6.42, 6.42, 22.48], [-6.4, 6.42, 25.44], [4.27, 8.55, 25.45], [-4.28, 12.83, 28.4], [-6.31, 6.46, 28.37], [2.14, 6.43, 7.48], [-0.0, 4.29, 7.43], [0.0, 4.29, 10.43], [2.13, 6.42, 10.39], [2.14, 6.42, 13.41], [0.0, 4.28, 13.41], [0.0, 4.28, 16.43], [2.14, 6.42, 16.43], [2.14, 6.42, 19.46], [0.0, 4.28, 19.46], [0.0, 4.28, 22.48], [2.14, 6.42, 22.48], [2.13, 6.4, 25.45], [-0.01, 4.26, 25.44], [0.09, 4.14, 28.43], [2.04, 6.36, 28.36], [-2.14, 2.15, 7.48], [-0.0, 8.56, 7.43], [0.0, 8.56, 10.43], [-2.14, 2.14, 10.39], [-2.14, 2.14, 13.41], [0.0, 8.56, 13.41], [0.0, 8.56, 16.43], [-2.14, 2.14, 16.43], [-2.14, 2.14, 19.46], [0.0, 8.56, 19.46], [0.0, 8.56, 22.48], [-2.14, 2.14, 22.48], [-2.13, 2.13, 25.49], [-0.02, 8.55, 25.5], [-0.06, 8.43, 28.43], [-2.06, 2.03, 28.47], [-4.79, 3.75, 40.5], [-2.65, 2.68, 40.57], [-2.65, 2.68, 38.23], [-4.79, 3.75, 38.26], [-4.79, 3.75, 35.92], [-2.65, 2.68, 35.92], [-2.63, 2.71, 33.65], [-4.82, 3.75, 33.62], [-4.82, 3.7, 31.48], [-2.71, 2.76, 31.39], [-2.65, 8.03, 40.5], [-0.51, 6.95, 40.57], [-0.51, 6.96, 38.23], [-2.65, 8.02, 38.26], [-2.65, 8.03, 35.92], [-0.51, 6.96, 35.92], [-0.48, 6.94, 33.59], [-2.66, 8.0, 33.55], [-2.58, 8.01, 31.32], [-0.41, 7.05, 31.27], [0.55, 9.1, 40.5], [2.7, 8.02, 40.57], [2.7, 8.03, 38.23], [0.56, 9.09, 38.26], [0.56, 9.1, 35.92], [2.7, 8.03, 35.92], [2.73, 8.0, 33.59], [0.58, 9.09, 33.62], [0.58, 9.15, 31.47], [2.77, 8.06, 31.26], [-0.51, 1.61, 40.5], [-6.93, 4.81, 40.57], [-6.93, 4.82, 38.23], [-0.51, 1.61, 38.26], [-0.51, 1.61, 35.92], [-6.93, 4.82, 35.92], [-6.96, 4.84, 33.6], [-0.52, 1.63, 33.56], [-0.58, 1.64, 31.32], [-7.0, 4.77, 31.26], [-1.58, 4.82, 40.5], [0.56, 3.75, 40.57], [0.56, 3.75, 38.23], [-1.58, 4.82, 38.26], [-1.58, 4.82, 35.92], [0.56, 3.75, 35.92], [0.58, 3.77, 33.54], [-1.58, 4.84, 33.55], [-1.66, 4.84, 31.32], [0.47, 3.8, 31.14], [1.62, 5.89, 40.5], [-4.79, 9.09, 40.57], [-4.79, 9.1, 38.23], [1.62, 5.89, 38.26], [1.63, 5.89, 35.92], [-4.79, 9.1, 35.92], [-4.81, 9.07, 33.54], [1.65, 5.88, 33.53], [1.66, 5.99, 31.17], [-4.71, 9.03, 31.14], [-3.72, 11.23, 40.5], [-1.58, 10.16, 40.57], [-1.58, 10.17, 38.23], [-3.72, 11.23, 38.26], [-3.72, 11.23, 35.92], [-1.58, 10.17, 35.92], [-1.61, 10.14, 33.65], [-3.72, 11.21, 33.56], [-3.65, 11.21, 31.32], [-1.51, 10.09, 31.39], [-5.86, 6.96, 40.5], [-3.72, 5.88, 40.57], [-3.72, 5.89, 38.23], [-5.86, 6.95, 38.26], [-5.86, 6.96, 35.92], [-3.72, 5.89, 35.92], [-3.75, 5.91, 33.59], [-5.89, 6.96, 33.53], [-5.9, 6.86, 31.18], [-3.82, 5.79, 31.27]], "relaxed_positions_A": [[-2.14, 6.43, 7.48], [-4.28, 4.29, 7.43], [-4.28, 4.29, 10.43], [-2.14, 6.42, 10.39], [-2.14, 6.42, 13.41], [-4.28, 4.28, 13.41], [-4.28, 4.28, 16.43], [-2.14, 6.42, 16.43], [-2.14, 6.42, 19.46], [-4.28, 4.28, 19.46], [-4.28, 4.28, 22.48], [-2.14, 6.42, 22.48], [-2.14, 6.41, 25.5], [-4.26, 4.27, 25.53], [-4.2, 4.36, 28.48], [-2.14, 6.41, 28.62], [-2.14, 10.71, 7.48], [-4.28, 8.56, 7.43], [-4.28, 8.56, 10.43], [-2.14, 10.7, 10.39], [-2.14, 10.69, 13.41], [-4.28, 8.56, 13.41], [-4.28, 8.56, 16.43], [-2.14, 10.69, 16.43], [-2.14, 10.69, 19.46], [-4.28, 8.56, 19.46], [-4.28, 8.56, 22.48], [-2.14, 10.69, 22.48], [-2.15, 10.7, 25.51], [-4.26, 8.57, 25.46], [-4.37, 8.67, 28.46], [-2.23, 10.8, 28.54], [-6.41, 6.43, 7.48], [-0.0, 0.01, 7.43], [0.0, 0.01, 10.43], [-6.42, 6.42, 10.39], [-6.42, 6.42, 13.41], [0.0, 0.0, 13.41], [0.0, 0.0, 16.43], [-6.42, 6.42, 16.43], [-6.42, 6.42, 19.46], [0.0, 0.0, 19.46], [0.0, 0.0, 22.48], [-6.42, 6.42, 22.48], [-6.41, 6.42, 25.48], [4.27, 8.55, 25.47], [-4.29, 12.83, 28.44], [-6.3, 6.46, 28.4], [2.14, 6.43, 7.48], [-0.0, 4.29, 7.43], [0.0, 4.29, 10.43], [2.13, 6.42, 10.39], [2.14, 6.42, 13.41], [0.0, 4.28, 13.41], [0.0, 4.28, 16.43], [2.14, 6.42, 16.43], [2.14, 6.42, 19.46], [0.0, 4.28, 19.46], [0.0, 4.28, 22.48], [2.14, 6.42, 22.48], [2.13, 6.41, 25.48], [-0.02, 4.26, 25.46], [0.1, 4.15, 28.46], [2.03, 6.36, 28.4], [-2.14, 2.15, 7.48], [-0.0, 8.56, 7.43], [0.0, 8.56, 10.43], [-2.14, 2.14, 10.39], [-2.14, 2.14, 13.41], [0.0, 8.56, 13.41], [0.0, 8.56, 16.43], [-2.14, 2.14, 16.43], [-2.14, 2.14, 19.46], [0.0, 8.56, 19.46], [0.0, 8.56, 22.48], [-2.14, 2.14, 22.48], [-2.13, 2.13, 25.51], [-0.02, 8.55, 25.53], [-0.09, 8.46, 28.48], [-2.07, 2.02, 28.57], [-4.79, 3.75, 40.55], [-2.65, 2.68, 40.62], [-2.65, 2.68, 38.27], [-4.79, 3.75, 38.31], [-4.79, 3.75, 35.97], [-2.65, 2.68, 35.97], [-2.62, 2.69, 33.68], [-4.82, 3.74, 33.66], [-4.81, 3.72, 31.51], [-2.72, 2.79, 31.41], [-2.65, 8.03, 40.55], [-0.51, 6.96, 40.62], [-0.51, 6.96, 38.27], [-2.65, 8.03, 38.31], [-2.65, 8.03, 35.97], [-0.51, 6.96, 35.97], [-0.49, 6.94, 33.64], [-2.66, 8.0, 33.61], [-2.59, 8.0, 31.38], [-0.42, 7.05, 31.33], [0.56, 9.1, 40.55], [2.7, 8.03, 40.62], [2.7, 8.03, 38.27], [0.56, 9.1, 38.31], [0.56, 9.1, 35.97], [2.7, 8.03, 35.97], [2.72, 8.01, 33.64], [0.6, 9.11, 33.66], [0.59, 9.14, 31.5], [2.78, 8.05, 31.32], [-0.51, 1.61, 40.55], [-6.93, 4.82, 40.62], [-6.93, 4.82, 38.27], [-0.51, 1.61, 38.31], [-0.51, 1.61, 35.97], [-6.93, 4.82, 35.97], [-6.95, 4.84, 33.64], [-0.52, 1.64, 33.61], [-0.56, 1.65, 31.36], [-7.01, 4.79, 31.33], [-1.58, 4.82, 40.55], [0.56, 3.75, 40.62], [0.56, 3.75, 38.27], [-1.58, 4.82, 38.31], [-1.58, 4.82, 35.97], [0.56, 3.75, 35.97], [0.58, 3.77, 33.6], [-1.57, 4.85, 33.61], [-1.64, 4.85, 31.38], [0.48, 3.81, 31.21], [1.63, 5.89, 40.55], [-4.79, 9.1, 40.62], [-4.79, 9.1, 38.27], [1.63, 5.89, 38.31], [1.63, 5.89, 35.97], [-4.79, 9.1, 35.97], [-4.81, 9.08, 33.6], [1.65, 5.88, 33.58], [1.68, 5.97, 31.23], [-4.72, 9.04, 31.21], [-3.72, 11.24, 40.55], [-1.58, 10.16, 40.62], [-1.58, 10.17, 38.27], [-3.72, 11.24, 38.31], [-3.72, 11.24, 35.97], [-1.58, 10.17, 35.97], [-1.6, 10.16, 33.68], [-3.71, 11.21, 33.61], [-3.67, 11.2, 31.36], [-1.5, 10.06, 31.41], [-5.86, 6.96, 40.55], [-3.72, 5.89, 40.62], [-3.72, 5.89, 38.27], [-5.86, 6.96, 38.31], [-5.86, 6.96, 35.97], [-3.72, 5.89, 35.97], [-3.73, 5.91, 33.64], [-5.88, 6.97, 33.58], [-5.91, 6.88, 31.24], [-3.82, 5.8, 31.34]], "largest_force_eV_per_A": 0.016}, "notes_on_the_results": {"known_limit": "Against measurements of liquid metals on crystals with a gap, this method's works of separation did worse than predicting no change. They are those of ideal, clean faces, and can be many times the measured ones, above all on diamond, SiC and nitrides. Our DFT code often warns that a k-mesh, which is shifted off Γ, lacks the crystal's symmetry. For 107 bulk crystals with that warning, the HSE06 gaps were within 0.1 eV of VASP's. Its effect on the slabs is untested. ", "warnings": ["r²SCAN all but closes LaP's gap, so its edges are less sure.", "The Fermi level has reached r²SCAN's own conduction band, whose carriers hold it back, so the barriers are less sure. The edges are read just behind the relaxed atoms.", "A negative barrier's size isn't reliable, since the edges were corrected after the charge had settled, and the k-mesh misses the band's extremum. It means that there is little or no barrier, and that the other is about the gap."]}, "run_times": ["structure search with the learned potential PET-MAD and D3 (160 atoms): 151 s on 16 vCPUs (AMD EPYC).", "r²SCAN+rVV10 potentials and edges of a bulk crystal in our DFT code (2 atoms): 5 s on 16 vCPUs (AMD EPYC).", "HSE06 band edges of a bulk crystal in our DFT code (2 atoms): 6 s on 16 vCPUs (AMD EPYC).", "r²SCAN+rVV10 relaxation of a slab in our DFT code, 3 runs (80 to 160 atoms): 55 to 435 s each on 16 vCPUs (AMD EPYC, Intel Xeon).", "r²SCAN+rVV10 single point of a slab in our DFT code (160 atoms): 224 s on 60 vCPUs (Intel Xeon).", "r²SCAN+rVV10 single point of a slab in our DFT code, 2 runs (80 atoms): 50 to 69 s each on 16 vCPUs (AMD EPYC, Intel Xeon)."]}